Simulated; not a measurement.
{"material": "F-43m HoNiSb(110) on P-43m Cu₃TaS₄(110)", "family": "junctions of semiconductors and insulators", "design": {"substrate": "Cu3TaS4", "film": "HoNiSb", "fit": 1}, "method": "One abrupt interface between two stoichiometric slabs in vacuum, at 0 K, with the film strained to the substrate. Indices are on the axes of each space group's standard setting. Each crystal was relaxed beforehand in r²SCAN+rVV10 in VASP. The learned potential PET-MAD ranked its faces and endings, and with D3 chose the arrangement, and but for magnetic metals and some other magnets set the film's thinning and inner displacements and each slab's far face, which DFT holds as they are. r²SCAN+rVV10 in our DFT code (PAW, 480 eV, dipole correction) relaxed up to 6 Å on each side of the interface, and the same atoms of each slab alone, for up to three pairs of endings. The values are those of the pair with the highest work of separation less the cost of its two cuts, which is the potential's less what the bare slabs gain in DFT. Band edges are those of the unstrained bulk crystals in HSE06, plus any spin–orbit shift from r²SCAN in VASP, lined up by the atoms' potentials in each slab's middle, and followed to the interface along any field there.", "check_against_measurements": {"summary": "The valence offsets were compared with published measurements on 103 pairs, whatever face was measured, and the conduction offsets on 40, many of them derived from measured gaps. They were 0.91 and 0.93 eV off (root mean square). Half of the valence offsets were within 0.38 eV, but 19 missed by over 1 eV, and the worst by 3.9 eV. Sorted afterwards, those with a face that is said to be made neutral by a partly filled plane, or with a warning of a field, did no better than predicting no change, and those with a gap of over 6 eV were about 1.2 eV off. The work and the dipole are unchecked. About a fifth of the library was added after this comparison: most of its magnets, ordered alloys and semimetals, every crystal of over 24 atoms, and those with Pr, Nd or a noble gas.", "properties": {"valence offset": {"bar": "missed, with a mean error in a change of 0.92 eV, against a bar of 0.35 and 1.76 for predicting no change", "least_change_taken_as_resolved": "0.95 eV"}, "conduction offset": {"bar": "missed, with a mean error in a change of 0.70 eV, against a bar of 0.35 and 1.42 for predicting no change", "least_change_taken_as_resolved": "0.95 eV"}}}, "known_limit": "Where our DFT code holds a lanthanide's 4f shell in the core, it uses pslibrary's PAW files with an added f projector. That projector was set by agreement with VASP, so a repeat in VASP isn't wholly independent.", "warnings": ["The 4f electrons of Ho are held in the core, as for a trivalent atom, by pslibrary's PAW files with an added f projector that was set by agreement with VASP.", "Nothing tests how far the two crystals would react in time, or whether this interface could be grown. Other faces, endings or oxygen contents can give very different values."], "caution": "Some of these results are doubtful; see the notes after them.", "substrate": {"formula": "Cu3TaS4", "space_group": "P-43m", "lattice_lengths_A": [5.448, 5.448, 5.448], "face": "(110)", "cells_in_the_ending": 1, "outer_planes_before_relaxing": "CuS, CuTaS₂ at 1.9 Å (the cut goes through a plane of Cu₂S₂, and leaves it partly filled, with CuS)", "on_the_relaxed_bare_face": "each element's outermost atom lies at a depth of 0.0 Å for S, 0.4 Å for Cu and 1.8 Å for Ta", "hse06_gap_eV": 2.85, "r2scan_rvv10_gap_without_spin_orbit_coupling_eV": 2.06, "spin_orbit_coupling_included": true, "bare_ionisation_energy_eV": 5.61, "bare_electron_affinity_eV": 2.76}, "film": {"formula": "HoNiSb", "space_group": "F-43m", "lattice_lengths_A": [6.273, 6.273, 6.273], "face": "(110)", "cells_in_the_ending": 1, "outer_planes_before_relaxing": "HoNiSb, HoNiSb at 2.2 Å", "on_the_relaxed_bare_face": "each element's outermost atom lies at a depth of 0.0 Å for Sb, 0.1 Å for Ho and 0.3 Å for Ni", "note": "The lattice lengths are the unstrained crystal's, and the bare levels the strained film's.", "hse06_gap_eV": 0.41, "r2scan_rvv10_gap_without_spin_orbit_coupling_eV": 0.39, "spin_orbit_coupling_included": true, "bare_ionisation_energy_eV": 3.88, "bare_electron_affinity_eV": 3.47}, "fit": "3 cells of HoNiSb(110) on 2 of Cu₃TaS₄(110), with [1-1-2] along [1-10], in 84.0 Å² and 170 atoms; the film is strained by +0.3% and +0.3% in the plane and −0.1% along its normal", "values": {"valence_offset_eV": 1.41, "conduction_offset_eV": -1.03, "work_of_separation_J_per_m2": 1.62, "shortest_distance_across_A": 2.25, "interface_dipole_eV": -0.32, "alignment": "straddling (type I), with the lower conduction edge in HoNiSb and the higher valence edge in HoNiSb"}, "standard_errors": {}, "definitions": {"valence_offset_eV": "The film's valence edge less the substrate's.", "conduction_offset_eV": "The film's conduction edge less the substrate's.", "work_of_separation_J_per_m2": "The energy to part the interface into two relaxed slabs, with the film still strained.", "shortest_distance_across_A": "The shortest distance between an atom of the substrate and one of the film.", "interface_dipole_eV": "How far joining raises the film's levels against the substrate's, from where a common vacuum level puts them."}, "search": ["the learned potential PET-MAD, with D3's dispersion, relaxed 32 placings, and has a work of separation of 1.61 J/m² for this one", "Cu₃TaS₄ ends, before relaxing and in one cell of its face, in CuS, CuTaS₂ at 1.9 Å (the cut goes through a plane of Cu₂S₂, and leaves it partly filled, with CuS)", "HoNiSb ends, before relaxing and in one cell of its face, in HoNiSb, HoNiSb at 2.2 Å", "the potential has no spin, and was given Y in place of Ho"], "other_endings": [], "bonding": "shortest distance across 2.25 Å (Ni–S, the film's atom first); contacts within 1.17 times their covalent radii and 0.7 Å of both atoms' shortest: Ni–S 2.4 per nm² at 2.25–2.27 Å, Ni–Cu 2.4 per nm² at 2.41–2.54 Å, Sb–Cu 6.0 per nm² at 2.53–3.03 Å, Ho–S 8.3 per nm² at 2.61–3.03 Å, Ni–Ta 2.4 per nm² at 2.73–2.92 Å, Ho–Cu 4.8 per nm² at 2.75–3.18 Å, Sb–Ta 1.2 per nm² at 2.90 Å", "structure": {"cell_A": [[0.0, 7.705, 0.0], [-10.896, 0.0, 0.0], [0.0, 0.0, 53.76]], "symbols": "Cu S Cu Ta S S S Cu Cu S Cu Ta S S S Cu Cu S Cu Ta S S S Cu Cu S Cu Ta S S S Cu Cu S Cu Ta S S S Cu Cu S Cu Ta S S S Cu Cu S Cu Ta S S S Cu Cu S Cu Ta S S S Cu Cu S Cu Ta S S S Cu Cu S Cu Ta S S S Cu Ho Ni Sb Ho Ni Sb Ho Ni Sb Ho Ni Sb Ho Ni Sb Ho Ni Sb Ho Ni Sb Ho Ni Sb Ho Ni Sb Ho Ni Sb Ho Ni Sb Ho Ni Sb Ho Ni Sb Ho Ni Sb Ho Ni Sb Ho Ni Sb Ho Ni Sb Ho Ni Sb Ho Ni Sb Ho Ni Sb Ho Ni Sb Ho Ni Sb Ho Ni Sb Ho Ni Sb Ho Ni Sb Ho Ni Sb Ho Ni Sb Ho Ni Sb Ho Ni Sb Ho Ni Sb", "substrate_atoms": 80, "positions_from_the_learned_potential_A": [[-2.48, 6.0, 7.01], [-1.28, 4.21, 6.56], [-5.43, 3.92, 8.47], [-2.71, 3.85, 8.37], [-4.05, 5.8, 8.56], [-4.08, 2.04, 8.42], [-1.41, 3.8, 10.29], [-2.8, 1.92, 10.33], [-2.67, 5.72, 10.41], [-1.39, 7.7, 10.41], [-5.45, 0.0, 12.29], [-2.72, 0.0, 12.29], [-4.06, 1.89, 12.29], [-4.06, 5.82, 12.29], [-1.39, 0.0, 14.17], [-2.72, 5.78, 14.21], [-2.72, 1.93, 14.21], [-1.39, 3.85, 14.25], [-5.45, 3.85, 16.14], [-2.72, 3.85, 16.14], [-4.06, 5.74, 16.14], [-4.06, 1.97, 16.14], [-1.39, 3.85, 18.02], [-2.72, 1.93, 18.07], [-2.72, 5.78, 18.07], [-1.39, 0.0, 18.11], [-5.45, 0.0, 19.99], [-2.72, 0.0, 19.99], [-4.06, 1.89, 19.99], [-4.06, 5.82, 19.99], [-1.4, 0.02, 21.88], [-2.68, 5.78, 21.92], [-2.63, 2.04, 21.86], [-1.34, 3.92, 22.25], [-5.49, 3.85, 23.3], [-2.93, 3.88, 23.95], [-4.32, 5.75, 23.52], [-4.22, 2.03, 23.55], [-1.85, 2.82, 25.77], [-4.14, 5.89, 25.7], [-7.93, 6.0, 7.01], [-6.72, 4.21, 6.56], [-10.88, 3.92, 8.47], [-8.16, 3.85, 8.37], [-9.49, 5.8, 8.56], [-9.53, 2.04, 8.42], [-6.86, 3.8, 10.29], [-8.24, 1.92, 10.33], [-8.12, 5.72, 10.41], [-6.84, 7.7, 10.41], [0.0, 0.0, 12.29], [-8.17, 0.0, 12.29], [-9.51, 1.89, 12.29], [-9.51, 5.82, 12.29], [-6.84, 0.0, 14.17], [-8.17, 5.78, 14.21], [-8.17, 1.93, 14.21], [-6.84, 3.85, 14.25], [0.0, 3.85, 16.14], [-8.17, 3.85, 16.14], [-9.51, 5.74, 16.14], [-9.51, 1.97, 16.14], [-6.84, 3.85, 18.02], [-8.17, 1.93, 18.07], [-8.17, 5.78, 18.07], [-6.84, 0.0, 18.11], [0.0, 0.0, 19.99], [-8.17, 0.0, 19.99], [-9.51, 1.89, 19.99], [-9.51, 5.82, 19.99], [-6.86, 7.64, 21.89], [-8.04, 5.68, 21.72], [-8.43, 1.79, 22.03], [-7.56, 3.78, 22.74], [-0.12, 3.35, 24.1], [-8.33, 2.65, 24.71], [-9.46, 4.99, 25.17], [-9.92, 1.38, 23.74], [-6.64, 0.92, 25.14], [-8.29, 4.09, 26.91], [-0.42, 0.49, 47.15], [-10.48, 3.15, 46.95], [-2.23, 3.05, 47.2], [-0.45, 4.39, 44.89], [-10.45, 6.97, 44.9], [-9.52, 1.8, 44.91], [-0.45, 0.53, 42.66], [-10.44, 3.1, 42.66], [-2.26, 3.1, 42.66], [-0.45, 4.38, 40.44], [-10.44, 6.95, 40.44], [-9.53, 1.81, 40.44], [-0.45, 0.53, 38.23], [-10.44, 3.1, 38.23], [-2.26, 3.1, 38.23], [-0.45, 4.38, 36.01], [-10.44, 6.95, 36.01], [-9.53, 1.81, 36.01], [-0.45, 0.53, 33.79], [-10.44, 3.1, 33.79], [-2.26, 3.1, 33.79], [-0.46, 4.39, 31.57], [-10.42, 6.95, 31.59], [-9.55, 1.81, 31.6], [-0.53, 0.54, 29.42], [-10.42, 3.12, 29.41], [-2.32, 3.08, 29.3], [-0.34, 4.43, 27.16], [-10.54, 7.06, 27.36], [-9.58, 1.75, 27.31], [-4.06, 5.63, 47.15], [-3.21, 0.58, 46.95], [-5.86, 0.48, 47.2], [-4.08, 1.82, 44.89], [-3.19, 4.4, 44.9], [-2.26, 6.94, 44.91], [-4.08, 5.67, 42.66], [-3.17, 0.53, 42.66], [-5.9, 0.53, 42.66], [-4.08, 1.81, 40.44], [-3.17, 4.38, 40.44], [-2.26, 6.95, 40.44], [-4.08, 5.67, 38.23], [-3.17, 0.53, 38.23], [-5.9, 0.53, 38.23], [-4.08, 1.81, 36.01], [-3.17, 4.38, 36.01], [-2.26, 6.95, 36.01], [-4.08, 5.67, 33.79], [-3.17, 0.53, 33.79], [-5.9, 0.53, 33.79], [-4.09, 1.79, 31.51], [-3.19, 4.37, 31.55], [-2.3, 6.94, 31.58], [-4.08, 5.69, 29.29], [-3.27, 0.6, 29.14], [-5.9, 0.55, 29.16], [-4.2, 1.56, 26.46], [-3.09, 4.19, 27.03], [-2.24, 6.93, 27.07], [-7.69, 3.06, 47.15], [-6.84, 5.72, 46.95], [-9.49, 5.62, 47.2], [-7.72, 6.95, 44.89], [-6.82, 1.83, 44.9], [-5.89, 4.37, 44.91], [-7.71, 3.1, 42.66], [-6.81, 5.66, 42.66], [-9.53, 5.67, 42.66], [-7.71, 6.95, 40.44], [-6.81, 1.81, 40.44], [-5.9, 4.38, 40.44], [-7.71, 3.1, 38.23], [-6.81, 5.66, 38.23], [-9.53, 5.67, 38.23], [-7.71, 6.95, 36.01], [-6.81, 1.81, 36.01], [-5.9, 4.38, 36.01], [-7.71, 3.1, 33.79], [-6.81, 5.66, 33.79], [-9.53, 5.67, 33.79], [-7.68, 6.96, 31.53], [-6.79, 1.79, 31.6], [-5.87, 4.41, 31.58], [-7.68, 3.1, 29.49], [-6.85, 5.72, 29.19], [-9.49, 5.68, 29.36], [-7.8, 6.92, 26.83], [-6.99, 1.99, 27.04], [-5.77, 4.36, 27.11]], "relaxed_positions_A": [[-2.48, 6.0, 7.01], [-1.28, 4.21, 6.56], [-5.43, 3.92, 8.47], [-2.71, 3.85, 8.37], [-4.05, 5.8, 8.56], [-4.08, 2.04, 8.42], [-1.41, 3.8, 10.29], [-2.8, 1.92, 10.33], [-2.67, 5.72, 10.41], [-1.39, 7.7, 10.41], [-5.45, 0.0, 12.29], [-2.72, 0.0, 12.29], [-4.06, 1.89, 12.29], [-4.06, 5.82, 12.29], [-1.39, 0.0, 14.17], [-2.72, 5.78, 14.21], [-2.72, 1.93, 14.21], [-1.39, 3.85, 14.25], [-5.45, 3.85, 16.14], [-2.72, 3.85, 16.14], [-4.06, 5.74, 16.14], [-4.06, 1.97, 16.14], [-1.39, 3.85, 18.02], [-2.72, 1.93, 18.07], [-2.72, 5.78, 18.07], [-1.39, 0.0, 18.11], [-5.45, 0.0, 19.99], [-2.72, 0.0, 19.99], [-4.06, 1.89, 19.99], [-4.06, 5.82, 19.99], [-1.4, 0.03, 21.87], [-2.68, 5.78, 21.96], [-2.62, 2.05, 21.89], [-1.34, 3.93, 22.3], [-5.44, 3.87, 23.2], [-2.95, 3.91, 24.03], [-4.35, 5.78, 23.52], [-4.21, 2.06, 23.55], [-1.81, 2.71, 25.74], [-4.14, 5.93, 25.7], [-7.93, 6.0, 7.01], [-6.72, 4.21, 6.56], [-10.88, 3.92, 8.47], [-8.16, 3.85, 8.37], [-9.49, 5.8, 8.56], [-9.53, 2.04, 8.42], [-6.86, 3.8, 10.29], [-8.24, 1.92, 10.33], [-8.12, 5.72, 10.41], [-6.84, 7.7, 10.41], [0.0, 0.0, 12.29], [-8.17, 0.0, 12.29], [-9.51, 1.89, 12.29], [-9.51, 5.82, 12.29], [-6.84, 0.0, 14.17], [-8.17, 5.78, 14.21], [-8.17, 1.93, 14.21], [-6.84, 3.85, 14.25], [0.0, 3.85, 16.14], [-8.17, 3.85, 16.14], [-9.51, 5.74, 16.14], [-9.51, 1.97, 16.14], [-6.84, 3.85, 18.02], [-8.17, 1.93, 18.07], [-8.17, 5.78, 18.07], [-6.84, 0.0, 18.11], [0.0, 0.0, 19.99], [-8.17, 0.0, 19.99], [-9.51, 1.89, 19.99], [-9.51, 5.82, 19.99], [-6.87, 7.63, 21.88], [-8.04, 5.67, 21.75], [-8.46, 1.82, 22.05], [-7.54, 3.77, 22.75], [-0.08, 3.34, 24.12], [-8.31, 2.61, 24.77], [-9.46, 4.98, 25.18], [-9.91, 1.34, 23.76], [-6.6, 0.91, 25.11], [-8.31, 4.12, 26.96], [-0.43, 0.48, 47.02], [-10.48, 3.14, 46.83], [-2.23, 3.04, 47.08], [-0.46, 4.37, 44.77], [-10.46, 6.96, 44.77], [-9.53, 1.79, 44.79], [-0.46, 0.52, 42.54], [-10.44, 3.08, 42.54], [-2.27, 3.09, 42.53], [-0.46, 4.37, 40.32], [-10.44, 6.94, 40.32], [-9.53, 1.8, 40.32], [-0.46, 0.52, 38.1], [-10.44, 3.08, 38.1], [-2.27, 3.09, 38.1], [-0.46, 4.37, 35.89], [-10.44, 6.94, 35.89], [-9.53, 1.8, 35.89], [-0.46, 0.52, 33.67], [-10.44, 3.08, 33.67], [-2.27, 3.09, 33.67], [-0.47, 4.38, 31.46], [-10.44, 6.94, 31.49], [-9.55, 1.79, 31.5], [-0.52, 0.51, 29.31], [-10.42, 3.1, 29.32], [-2.33, 3.06, 29.22], [-0.37, 4.4, 27.11], [-10.49, 7.0, 27.28], [-9.56, 1.73, 27.24], [-4.06, 5.61, 47.02], [-3.22, 0.57, 46.83], [-5.87, 0.47, 47.08], [-4.09, 1.8, 44.77], [-3.19, 4.39, 44.77], [-2.27, 6.93, 44.79], [-4.09, 5.65, 42.54], [-3.18, 0.52, 42.54], [-5.9, 0.52, 42.53], [-4.09, 1.8, 40.32], [-3.18, 4.37, 40.32], [-2.27, 6.94, 40.32], [-4.09, 5.65, 38.1], [-3.18, 0.52, 38.1], [-5.9, 0.52, 38.1], [-4.09, 1.8, 35.89], [-3.18, 4.37, 35.89], [-2.27, 6.94, 35.89], [-4.09, 5.65, 33.67], [-3.18, 0.52, 33.67], [-5.9, 0.52, 33.67], [-4.09, 1.79, 31.43], [-3.19, 4.37, 31.44], [-2.3, 6.93, 31.47], [-4.05, 5.65, 29.18], [-3.25, 0.54, 29.14], [-5.91, 0.53, 29.13], [-4.21, 1.56, 26.51], [-3.1, 4.14, 26.94], [-2.21, 6.94, 26.99], [-7.69, 3.05, 47.02], [-6.85, 5.71, 46.83], [-9.5, 5.61, 47.08], [-7.72, 6.94, 44.77], [-6.82, 1.82, 44.77], [-5.9, 4.36, 44.79], [-7.72, 3.08, 42.54], [-6.81, 5.65, 42.54], [-9.53, 5.65, 42.53], [-7.72, 6.94, 40.32], [-6.81, 1.8, 40.32], [-5.9, 4.37, 40.32], [-7.72, 3.08, 38.1], [-6.81, 5.65, 38.1], [-9.53, 5.65, 38.1], [-7.72, 6.94, 35.89], [-6.81, 1.8, 35.89], [-5.9, 4.37, 35.89], [-7.72, 3.08, 33.67], [-6.81, 5.65, 33.67], [-9.53, 5.65, 33.67], [-7.7, 6.94, 31.44], [-6.79, 1.77, 31.5], [-5.87, 4.4, 31.47], [-7.68, 3.08, 29.42], [-6.84, 5.67, 29.14], [-9.49, 5.68, 29.27], [-7.76, 6.91, 26.79], [-6.98, 1.96, 27.07], [-5.77, 4.35, 27.02]], "largest_force_eV_per_A": 0.052}, "notes_on_the_results": {"warnings": ["Cu₃TaS₄'s bare levels, and so the dipole, are those of its partly filled plane, and may be far from a real surface's. So may the line-up, where the crystals hardly bond.", "The joined cell has rearranged, moving an atom of S in Cu₃TaS₄ by 3.0 Å, and another search could end elsewhere.", "The crystals have begun to react or mix, and the values include that. These atoms have lost at least half of their shortest bonds to their own crystal, and are bonded to the other: 2 Cu of Cu₃TaS₄ (from S to Ni) and 1 S of Cu₃TaS₄ (from Cu to Ni)."]}, "run_times": ["structure search with the learned potential PET-MAD and D3 (170 atoms): 337 s on 16 vCPUs (Intel Xeon).", "r²SCAN+rVV10 potentials and edges of a bulk crystal in our DFT code, 2 runs (3 to 8 atoms): 6 to 9 s each on 16 vCPUs (AMD EPYC).", "HSE06 band edges of a bulk crystal in our DFT code (8 atoms): 15 s on 16 vCPUs (AMD EPYC).", "HSE06 band edges of a bulk crystal in our DFT code (3 atoms): 23 s on 16 vCPUs (AMD EPYC).", "r²SCAN+rVV10 relaxation of a slab in our DFT code, 3 runs (80 to 170 atoms): 94 to 2,030 s each on 16 vCPUs (Intel Xeon).", "r²SCAN+rVV10 single point of a slab in our DFT code, 3 runs (80 to 170 atoms): 71 to 877 s each on 16 vCPUs (Intel Xeon)."]}